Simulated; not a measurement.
{"formula": "Ba10N5Cl4F", "space_group": "R-3m", "property": "band gap", "method": {"name": "HSE06, without phonons or spin–orbit coupling, but for the values that name the coupling", "program": "dft", "known_error": "In our tests on 150 semiconductors to which it gave 1 to 4 eV, HSE06 missed the measured gap by 0.3 eV on average, and was up to about 1 eV too narrow in ionic ones."}, "notes": ["Coordinates of k are in the reciprocal axes of the conventional cell."], "structure": {"cell": {"a": 4.055, "c": 110.679}, "sites": [["Ba", "6c", 0, 0, 0.0555], ["Ba", "6c", 0, 0, 0.151], ["Ba", "6c", 0, 0, 0.2512], ["Ba", "6c", 0, 0, 0.3467], ["Ba", "6c", 0, 0, 0.4576], ["N", "3a", 0, 0, 0], ["N", "6c", 0, 0, 0.1957], ["N", "6c", 0, 0, 0.4021], ["Cl", "6c", 0, 0, 0.1032], ["Cl", "6c", 0, 0, 0.2989], ["F", "3b", 0, 0, 0.5]], "relaxed_in": "r²SCAN+rVV10", "starting_structure": "a guess, made by putting other elements into another crystal's structure, and relaxing or resizing it with learned potentials"}, "values": {"band_gap_eV": 1.86, "gap_type": "direct", "valence_top_at": "zone-boundary point k = (0, 0.5, 1)", "conduction_bottom_at": "zone-boundary point k = (0, 0.5, 1)", "least_direct_gap_eV": 1.86, "band_gap_with_spin_orbit_eV": 1.85}, "ground_state": {"method": "r²SCAN+rVV10", "program": "dft", "energy_above_hull_meV_per_atom": 1, "band_gap_eV": 1.13, "magnetic_order": "none"}, "notes_on_the_results": {"notes": ["The gap with spin–orbit coupling is HSE06's, less the 0.01 eV that the coupling takes from the gap in r²SCAN on this structure."]}, "run_times": {"this_property": ["HSE06 single point with band energies (20 atoms, 49 k-points, bands at 2 k-points): 30 s on 16 vCPUs (AMD EPYC).", "r²SCAN single point, 2 runs (20 atoms): 23 s (49 k-points) and 34 s (100 k-points) on 4 vCPUs (Intel Xeon).", "r²SCAN single point with band energies (20 atoms, 49 k-points, bands at 19 k-points): 12 s on 16 vCPUs (Intel Xeon).", "r²SCAN single point with band energies (20 atoms, 49 k-points, bands at 10 k-points): 28 s on 4 vCPUs (Intel Xeon).", "r²SCAN+SOC single point with band energies (20 atoms, 49 k-points, with a search for the band edges over many further k-points): 12 s on 16 vCPUs (AMD EPYC).", "Together these used 20 vCPU-minutes.", "Of these, the runs added for a study of the band edges with spin–orbit coupling (methods run: r²SCAN, r²SCAN+SOC) used 12 vCPU-minutes.", "A calculation may also rest on runs that weren't added for it."]}}